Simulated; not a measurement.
{"material": "Pm-3m MgPd(111) on Fm-3m K₂Te(111)", "family": "metals on semiconductors and insulators", "design": {"substrate": "K2Te", "film": "MgPd", "fit": 1}, "method": "One abrupt interface between two stoichiometric slabs in vacuum, at 0 K, with the film strained to the substrate. Indices are on the axes of each space group's standard setting. Each crystal was relaxed beforehand in r²SCAN+rVV10 in VASP. The learned potential PET-MAD ranked its faces and endings, and with D3 chose the arrangement, and but for magnetic metals and some other magnets set the film's thinning and inner displacements and each slab's far face, which DFT holds as they are. r²SCAN+rVV10 in our DFT code (PAW, 480 eV, dipole correction) relaxed up to 6 Å on each side of the interface, and the same atoms of each slab alone, for up to three pairs of endings. The values are those of the pair with the highest work of separation less the cost of its two cuts, which is the potential's less what the bare slabs gain in DFT. Band edges are those of the unstrained bulk crystals in HSE06, plus any spin–orbit shift from r²SCAN in VASP, lined up by the atoms' potentials in each slab's middle, and followed to the interface along any field there.", "check_against_measurements": {"summary": "The barriers were compared with published measurements on 249 pairs, whatever face was measured and with a pair's two barriers related by its measured gap, and were 0.45 eV off for electrons and 0.53 for holes (root mean square), with the largest misses on wide gaps. Their differences between two substrates under one metal beat predicting none, though for electrons only narrowly without the gaps of over 5 eV, but those between two metals on one substrate didn't: they were 0.44 eV off against 0.38, though 70% of those measured at 0.2 eV or more had the right sign. The works were compared with those of 62 pairs, mostly from liquid drops on ceramics or glass and then raised by 28% (the median by which the solid metals' calculated surface energies exceed their liquids' measured surface tensions), and were 0.76 J/m² too high on average, most of all on nitrides, SiC and diamond, and their differences were worse than predicting none (1.04 against 0.54 J/m²). The dipole is unchecked. Where two metals' barriers were calculated to differ by 0.65 eV or more, the measured difference was typically a third of that, so a ranking of metals is the calculation's, and may not hold in real contacts. The 25 electron barriers that were calculated at 0.6 eV or less, with 1.5 eV or more for holes, were 0.5 eV too low on average. About a fifth of the library was added after this comparison: most of its magnets, ordered alloys and semimetals, every crystal of over 24 atoms, and those with Pr, Nd or a noble gas. Eleven electron barriers with those metals, seven of them Cr's, were then 0.77 eV off, or 0.43 without Cr on BN, which was 2.2 eV too low. Three more were stopped unfinished.", "properties": {"electron barrier": {"bar": "missed, with an error in a change of substrate of 0.63 eV, against a bar of 0.40 and 1.31 for predicting no change", "least_change_taken_as_resolved": "0.65 eV"}, "hole barrier": {"bar": "missed, with an error in a change of substrate of 0.80 eV, against a bar of 0.40 and 1.71 for predicting no change", "least_change_taken_as_resolved": "0.8 eV"}}, "failed": {"a barrier's change between two metals on one substrate": "an error of 0.44 eV, against a bar of 0.40 and 0.38 for predicting no change", "work of separation": "an error in a change of 1.04 J/m², against a bar of 0.45 and 0.54 for predicting no change"}}, "known_limit": "Against measurements of liquid metals on crystals with a gap, this method's works of separation did worse than predicting no change. They are those of ideal, clean faces, and can be many times the measured ones, above all on diamond, SiC and nitrides. Our DFT code often warns that a k-mesh, which is shifted off Γ, lacks the crystal's symmetry. For 107 bulk crystals with that warning, the HSE06 gaps were within 0.1 eV of VASP's. Its effect on the slabs is untested.", "warnings": ["Nothing tests how far the two crystals would react in time, or whether this interface could be grown. Other faces, endings or oxygen contents can give very different values."], "caution": "Some of these results are doubtful; see the notes after them.", "substrate": {"formula": "K2Te", "space_group": "Fm-3m", "lattice_lengths_A": [8.131, 8.131, 8.131], "face": "(111)", "cells_in_the_ending": 1, "outer_planes_before_relaxing": "K, Te at 1.2 Å, K at 2.3 Å", "on_the_relaxed_bare_face": "each element's outermost atom lies at a depth of 0.0 Å for K and 1.1 Å for Te", "hse06_gap_eV": 2.78, "r2scan_rvv10_gap_without_spin_orbit_coupling_eV": 2.53, "spin_orbit_coupling_included": true, "bare_ionisation_energy_eV": 3.88, "bare_electron_affinity_eV": 1.1}, "film": {"formula": "MgPd", "space_group": "Pm-3m", "lattice_lengths_A": [3.142, 3.142, 3.142], "face": "(111)", "cells_in_the_ending": 1, "outer_planes_before_relaxing": "Pd, Mg at 0.9 Å, Pd at 1.8 Å, Mg at 2.7 Å", "on_the_relaxed_bare_face": "each element's outermost atom lies at a depth of 0.0 Å for Pd and 0.6 Å for Mg", "note": "The lattice lengths are the unstrained crystal's, and the bare levels the strained film's.", "bare_work_function_eV": 4.44}, "fit": "7 cells of MgPd(111) on 4 of K₂Te(111), with [3-1-2] along [10-1], in 114.5 Å² and 146 atoms; the film is strained by −2.2% and −2.2% in the plane and +1.7% along its normal", "values": {"electron_barrier_eV": 0.43, "hole_barrier_eV": 2.35, "work_of_separation_J_per_m2": 0.58, "shortest_distance_across_A": 2.67, "interface_dipole_eV": 2.91}, "standard_errors": {}, "definitions": {"electron_barrier_eV": "The substrate's conduction edge less the Fermi level.", "hole_barrier_eV": "The Fermi level less the substrate's valence edge.", "work_of_separation_J_per_m2": "The energy to part the interface into two relaxed slabs, with the film still strained.", "shortest_distance_across_A": "The shortest distance between an atom of the substrate and one of the film.", "interface_dipole_eV": "How far joining raises the film's levels against the substrate's, from where a common vacuum level puts them."}, "search": ["the learned potential PET-MAD, with D3's dispersion, relaxed 32 placings of 2 pairs of endings, and has a work of separation of 0.77 J/m² for this one", "K₂Te ends, before relaxing and in one cell of its face, in K, Te at 1.2 Å, K at 2.3 Å", "MgPd ends, before relaxing and in one cell of its face, in Pd, Mg at 0.9 Å, Pd at 1.8 Å, Mg at 2.7 Å"], "other_endings": ["in the same DFT with MgPd ending in Mg, Pd at 0.9 Å, Mg at 1.8 Å, Pd at 2.7 Å, which ranks 0.29 J/m² behind: electron barrier 0.53 eV, hole barrier 2.25 eV, dipole +1.83 eV and work of separation 0.29 J/m², with a bare work function of 3.46 eV for MgPd and Mg–K nearest across (its joined cell's furthest atom, of Mg, moved 0.73 Å)"], "bonding": "shortest distance across 2.67 Å (Pd–Te, the film's atom first); contacts within 1.17 times their covalent radii and 0.7 Å of both atoms' shortest: Pd–Te 6.1 per nm² at 2.67–2.94 Å, Pd–K 7.0 per nm² at 2.85–3.62 Å, Mg–K 3.5 per nm² at 3.25–4.00 Å", "structure": {"cell_A": [[11.499, 0.0, 0.0], [-5.75, 9.959, 0.0], [0.0, 0.0, 43.2]], "symbols": "K Te K K Te K K Te K K Te K K Te K K Te K K Te K K Te K K Te K K Te K K Te K K Te K K Te K K Te K K Te K K Te K Mg Pd Mg Pd Mg Pd Mg Pd Mg Pd Mg Pd Mg Pd Mg Pd Mg Pd Mg Pd Mg Pd Mg Pd Mg Pd Mg Pd Mg Pd Mg Pd Mg Pd Mg Pd Mg Pd Mg Pd Mg Pd Mg Pd Mg Pd Mg Pd Mg Pd Mg Pd Mg Pd Mg Pd Mg Pd Mg Pd Mg Pd Mg Pd Mg Pd Mg Pd Mg Pd Mg Pd Mg Pd Mg Pd Mg Pd Mg Pd Mg Pd Mg Pd Mg Pd Mg Pd Mg Pd Mg Pd Mg Pd Mg Pd Mg Pd", "substrate_atoms": 48, "positions_from_the_learned_potential_A": [[-0.0, 3.32, 7.0], [0.0, 0.0, 8.1], [2.88, 1.67, 9.32], [0.0, 0.0, 11.65], [2.87, 1.66, 12.82], [0.0, 3.32, 14.0], [2.87, 1.66, 16.35], [0.0, 3.32, 17.52], [0.0, 0.0, 18.69], [-0.0, 3.36, 21.03], [11.44, 0.05, 21.78], [2.59, 1.73, 22.3], [-2.88, 8.3, 7.0], [-2.87, 4.98, 8.1], [0.01, 6.65, 9.32], [-2.87, 4.98, 11.65], [0.0, 6.64, 12.82], [-2.87, 8.3, 14.0], [0.0, 6.64, 16.35], [-2.87, 8.3, 17.52], [-2.87, 4.98, 18.69], [-2.86, 8.36, 21.04], [-2.8, 4.88, 22.31], [-0.0, 6.61, 21.99], [5.75, 3.32, 7.0], [5.75, 0.0, 8.1], [8.63, 1.67, 9.32], [5.75, 0.0, 11.65], [8.62, 1.66, 12.82], [5.75, 3.32, 14.0], [8.62, 1.66, 16.35], [5.75, 3.32, 17.52], [5.75, 0.0, 18.69], [5.71, 3.31, 21.66], [-0.07, 9.89, 22.31], [8.57, 1.5, 21.9], [2.87, 8.3, 7.0], [2.87, 4.98, 8.1], [5.76, 6.65, 9.32], [2.87, 4.98, 11.65], [5.75, 6.64, 12.82], [2.87, 8.3, 14.0], [5.75, 6.64, 16.35], [2.87, 8.3, 17.52], [2.87, 4.98, 18.69], [2.92, 8.2, 21.1], [2.89, 5.04, 22.36], [6.05, 6.87, 22.34], [6.6, 0.83, 36.2], [4.14, 1.3, 35.13], [5.78, 3.2, 34.36], [6.6, 0.83, 33.4], [4.14, 1.3, 32.47], [5.78, 3.2, 31.58], [6.6, 0.82, 30.67], [4.14, 1.3, 29.75], [5.79, 3.19, 28.84], [6.61, 0.83, 27.93], [4.15, 1.28, 27.06], [5.78, 3.2, 26.11], [6.76, 0.94, 25.11], [4.3, 1.1, 24.47], [-3.26, 9.36, 36.2], [5.78, 9.84, 35.13], [1.67, 1.77, 34.36], [-3.25, 9.36, 33.4], [5.78, 9.83, 32.47], [1.68, 1.77, 31.58], [-3.25, 9.36, 30.67], [5.78, 9.83, 29.75], [1.68, 1.76, 28.83], [-3.26, 9.34, 27.94], [5.78, 9.83, 27.03], [1.73, 1.68, 26.08], [-3.26, 9.23, 25.1], [5.79, 9.78, 24.4], [0.03, 6.52, 36.2], [-2.43, 6.99, 35.13], [-0.79, 8.89, 34.36], [0.03, 6.52, 33.4], [-2.43, 6.99, 32.47], [-0.79, 8.89, 31.58], [0.03, 6.51, 30.67], [-2.43, 6.99, 29.75], [-0.79, 8.88, 28.84], [0.03, 6.51, 27.98], [-2.47, 6.97, 26.99], [-0.82, 8.86, 26.15], [0.03, 6.53, 25.3], [-2.4, 6.82, 24.35], [4.14, 7.94, 36.2], [1.67, 8.41, 35.13], [9.07, 0.35, 34.36], [4.14, 7.94, 33.4], [1.68, 8.41, 32.47], [9.07, 0.35, 31.58], [4.14, 7.94, 30.67], [1.68, 8.41, 29.75], [9.07, 0.36, 28.83], [4.12, 7.95, 27.94], [1.68, 8.46, 26.99], [9.13, 0.44, 26.06], [4.0, 8.01, 25.1], [1.47, 8.5, 24.34], [7.42, 5.09, 36.2], [4.96, 5.57, 35.13], [6.6, 7.47, 34.36], [7.42, 5.09, 33.4], [4.96, 5.57, 32.47], [6.6, 7.46, 31.58], [7.43, 5.09, 30.67], [4.96, 5.56, 29.75], [6.59, 7.46, 28.83], [7.43, 5.09, 27.93], [4.94, 5.56, 27.05], [6.5, 7.46, 26.07], [7.29, 5.14, 25.15], [4.68, 5.53, 24.46], [-0.79, 2.25, 36.2], [8.24, 2.72, 35.13], [-1.61, 4.62, 34.36], [-0.79, 2.25, 33.4], [8.25, 2.72, 32.47], [-1.61, 4.62, 31.58], [-0.79, 2.25, 30.67], [8.25, 2.72, 29.75], [-1.6, 4.61, 28.83], [-0.77, 2.24, 27.93], [8.26, 2.74, 27.03], [-1.55, 4.61, 26.13], [-0.64, 2.28, 25.03], [8.4, 2.97, 24.43], [3.31, 3.67, 36.2], [0.85, 4.15, 35.13], [2.49, 6.04, 34.36], [3.32, 3.67, 33.4], [0.85, 4.14, 32.47], [2.5, 6.04, 31.58], [3.32, 3.67, 30.67], [0.85, 4.14, 29.75], [2.5, 6.05, 28.85], [3.31, 3.67, 27.95], [0.88, 4.11, 26.99], [2.47, 6.08, 26.18], [3.32, 3.53, 25.18], [0.99, 4.3, 24.34]], "relaxed_positions_A": [[-0.0, 3.32, 7.0], [0.0, 0.0, 8.1], [2.88, 1.67, 9.32], [0.0, 0.0, 11.65], [2.87, 1.66, 12.82], [0.0, 3.32, 14.0], [2.87, 1.66, 16.35], [0.0, 3.32, 17.52], [0.0, 0.0, 18.69], [-0.02, 3.32, 21.07], [11.49, -0.03, 21.75], [2.59, 1.74, 22.32], [-2.88, 8.3, 7.0], [-2.87, 4.98, 8.1], [0.01, 6.65, 9.32], [-2.87, 4.98, 11.65], [0.0, 6.64, 12.82], [-2.87, 8.3, 14.0], [0.0, 6.64, 16.35], [-2.87, 8.3, 17.52], [-2.87, 4.98, 18.69], [-2.84, 8.3, 21.06], [-2.79, 4.87, 22.28], [-0.0, 6.6, 22.09], [5.75, 3.32, 7.0], [5.75, 0.0, 8.1], [8.63, 1.67, 9.32], [5.75, 0.0, 11.65], [8.62, 1.66, 12.82], [5.75, 3.32, 14.0], [8.62, 1.66, 16.35], [5.75, 3.32, 17.52], [5.75, 0.0, 18.69], [5.74, 3.28, 22.05], [-0.08, 9.87, 22.27], [8.65, 1.34, 22.22], [2.87, 8.3, 7.0], [2.87, 4.98, 8.1], [5.76, 6.65, 9.32], [2.87, 4.98, 11.65], [5.75, 6.64, 12.82], [2.87, 8.3, 14.0], [5.75, 6.64, 16.35], [2.87, 8.3, 17.52], [2.87, 4.98, 18.69], [2.89, 8.21, 21.08], [2.89, 5.05, 22.33], [6.03, 6.81, 22.34], [6.6, 0.84, 36.29], [4.14, 1.32, 35.22], [5.78, 3.21, 34.45], [6.6, 0.84, 33.49], [4.14, 1.31, 32.56], [5.78, 3.21, 31.67], [6.61, 0.84, 30.76], [4.14, 1.31, 29.84], [5.78, 3.21, 28.91], [6.6, 0.84, 28.01], [4.15, 1.29, 27.11], [5.78, 3.22, 26.15], [6.73, 0.97, 25.2], [4.28, 1.11, 24.52], [-3.26, 9.38, 36.29], [5.78, 9.85, 35.22], [1.67, 1.79, 34.45], [-3.25, 9.38, 33.49], [5.78, 9.85, 32.56], [1.68, 1.79, 31.67], [-3.25, 9.37, 30.76], [5.78, 9.85, 29.84], [1.68, 1.78, 28.9], [-3.27, 9.35, 27.99], [5.77, 9.85, 27.07], [1.72, 1.69, 26.11], [-3.27, 9.23, 25.11], [5.77, 9.83, 24.42], [0.03, 6.53, 36.29], [-2.43, 7.01, 35.22], [-0.79, 8.9, 34.45], [0.03, 6.53, 33.49], [-2.43, 7.0, 32.56], [-0.79, 8.9, 31.67], [0.03, 6.53, 30.76], [-2.43, 7.0, 29.84], [-0.79, 8.89, 28.9], [0.03, 6.52, 28.03], [-2.48, 6.99, 27.05], [-0.81, 8.87, 26.18], [0.04, 6.54, 25.34], [-2.41, 6.8, 24.39], [4.14, 7.96, 36.29], [1.67, 8.43, 35.22], [9.07, 0.37, 34.45], [4.14, 7.95, 33.49], [1.68, 8.43, 32.56], [9.07, 0.36, 31.67], [4.14, 7.95, 30.76], [1.68, 8.43, 29.84], [9.07, 0.37, 28.9], [4.13, 7.96, 28.0], [1.68, 8.47, 27.05], [9.12, 0.46, 26.11], [4.0, 8.04, 25.12], [1.47, 8.55, 24.39], [7.42, 5.11, 36.29], [4.96, 5.58, 35.22], [6.6, 7.48, 34.45], [7.43, 5.11, 33.49], [4.96, 5.58, 32.56], [6.6, 7.48, 31.67], [7.43, 5.11, 30.76], [4.96, 5.58, 29.84], [6.6, 7.48, 28.9], [7.43, 5.11, 28.02], [4.94, 5.57, 27.12], [6.49, 7.48, 26.11], [7.27, 5.17, 25.22], [4.69, 5.56, 24.53], [-0.79, 2.26, 36.29], [8.24, 2.74, 35.22], [-1.61, 4.63, 34.45], [-0.79, 2.26, 33.49], [8.25, 2.74, 32.56], [-1.61, 4.63, 31.67], [-0.79, 2.26, 30.76], [8.25, 2.73, 29.84], [-1.6, 4.63, 28.91], [-0.77, 2.25, 27.99], [8.26, 2.76, 27.11], [-1.56, 4.63, 26.18], [-0.65, 2.32, 25.1], [8.36, 2.99, 24.52], [3.32, 3.69, 36.29], [0.85, 4.16, 35.22], [2.5, 6.06, 34.45], [3.32, 3.69, 33.49], [0.86, 4.16, 32.56], [2.5, 6.06, 31.67], [3.32, 3.68, 30.76], [0.86, 4.16, 29.84], [2.49, 6.06, 28.91], [3.31, 3.67, 28.02], [0.88, 4.12, 27.06], [2.47, 6.08, 26.2], [3.34, 3.52, 25.23], [1.02, 4.29, 24.4]], "largest_force_eV_per_A": 0.035}, "notes_on_the_results": {"warnings": ["The joined cell has rearranged, moving an atom of K in K₂Te by 1.3 Å, and another search could end elsewhere."]}, "run_times": ["structure search with the learned potential PET-MAD and D3 (146 atoms): 167 s on 16 vCPUs (AMD EPYC).", "r²SCAN+rVV10 potentials and edges of a bulk crystal in our DFT code (3 atoms): 7 s on 16 vCPUs (AMD EPYC).", "HSE06 band edges of a bulk crystal in our DFT code (3 atoms): 6 s on 16 vCPUs (AMD EPYC).", "r²SCAN+rVV10 relaxation of a slab in our DFT code, 5 runs (48 to 146 atoms): 22 to 447 s each on 16 vCPUs (AMD EPYC, Intel Xeon).", "r²SCAN+rVV10 single point of a slab in our DFT code, 5 runs (48 to 146 atoms): 56 to 525 s each on 16 vCPUs (AMD EPYC, Intel Xeon)."]}